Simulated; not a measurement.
{"material": "I4₁md NbP(101) on I4/mcm TlSe(110)", "family": "metals on semiconductors and insulators", "design": {"substrate": "TlSe", "film": "NbP", "fit": 1}, "method": "One abrupt interface between two stoichiometric slabs in vacuum, at 0 K, with the film strained to the substrate. Indices are on the axes of each space group's standard setting. Each crystal was relaxed beforehand in r²SCAN+rVV10 in VASP. The learned potential PET-MAD ranked its faces and endings, and with D3 chose the arrangement, and but for magnetic metals and some other magnets set the film's thinning and inner displacements and each slab's far face, which DFT holds as they are. r²SCAN+rVV10 in our DFT code (PAW, 480 eV, dipole correction) relaxed up to 6 Å on each side of the interface, and the same atoms of each slab alone, for up to three pairs of endings. The values are those of the pair with the highest work of separation less the cost of its two cuts, which is the potential's less what the bare slabs gain in DFT. Band edges are those of the unstrained bulk crystals in HSE06, plus any spin–orbit shift from r²SCAN in VASP, lined up by the atoms' potentials in each slab's middle, and followed to the interface along any field there.", "check_against_measurements": {"summary": "The barriers were compared with published measurements on 249 pairs, whatever face was measured and with a pair's two barriers related by its measured gap, and were 0.45 eV off for electrons and 0.53 for holes (root mean square), with the largest misses on wide gaps. Their differences between two substrates under one metal beat predicting none, though for electrons only narrowly without the gaps of over 5 eV, but those between two metals on one substrate didn't: they were 0.44 eV off against 0.38, though 70% of those measured at 0.2 eV or more had the right sign. The works were compared with those of 62 pairs, mostly from liquid drops on ceramics or glass and then raised by 28% (the median by which the solid metals' calculated surface energies exceed their liquids' measured surface tensions), and were 0.76 J/m² too high on average, most of all on nitrides, SiC and diamond, and their differences were worse than predicting none (1.04 against 0.54 J/m²). The dipole is unchecked. Where two metals' barriers were calculated to differ by 0.65 eV or more, the measured difference was typically a third of that, so a ranking of metals is the calculation's, and may not hold in real contacts. The 25 electron barriers that were calculated at 0.6 eV or less, with 1.5 eV or more for holes, were 0.5 eV too low on average. About a fifth of the library was added after this comparison: most of its magnets, ordered alloys and semimetals, every crystal of over 24 atoms, and those with Pr, Nd or a noble gas. Eleven electron barriers with those metals, seven of them Cr's, were then 0.77 eV off, or 0.43 without Cr on BN, which was 2.2 eV too low. Three more were stopped unfinished.", "properties": {"electron barrier": {"bar": "missed, with an error in a change of substrate of 0.63 eV, against a bar of 0.40 and 1.31 for predicting no change", "least_change_taken_as_resolved": "0.65 eV"}, "hole barrier": {"bar": "missed, with an error in a change of substrate of 0.80 eV, against a bar of 0.40 and 1.71 for predicting no change", "least_change_taken_as_resolved": "0.8 eV"}}, "failed": {"a barrier's change between two metals on one substrate": "an error of 0.44 eV, against a bar of 0.40 and 0.38 for predicting no change", "work of separation": "an error in a change of 1.04 J/m², against a bar of 0.45 and 0.54 for predicting no change"}}, "known_limit": "Against measurements of liquid metals on crystals with a gap, this method's works of separation did worse than predicting no change. They are those of ideal, clean faces, and can be many times the measured ones, above all on diamond, SiC and nitrides.", "warnings": ["Spin–orbit coupling may close or invert TlSe's gap, which these edges don't allow for, so they may be out by a few tenths of an eV.", "Nothing tests how far the two crystals would react in time, or whether this interface could be grown. Other faces, endings or oxygen contents can give very different values."], "caution": "Some of these results are doubtful; see the notes after them.", "substrate": {"formula": "TlSe", "space_group": "I4/mcm", "lattice_lengths_A": [8.043, 8.043, 7.039], "face": "(110)", "cells_in_the_ending": 1, "outer_planes_before_relaxing": "Tl, Se at 0.8 Å, Tl₂Se₂ at 2.8 Å (the cut goes through a plane of Tl₂, and leaves it partly filled, with Tl)", "on_the_relaxed_bare_face": "each element's outermost atom lies at a depth of 0.0 Å for Tl and 0.5 Å for Se", "hse06_gap_eV": 0.52, "r2scan_rvv10_gap_without_spin_orbit_coupling_eV": 0.17, "spin_orbit_coupling_included": true, "bare_ionisation_energy_eV": 4.45, "bare_electron_affinity_eV": 3.92}, "film": {"formula": "NbP", "space_group": "I4_1md", "lattice_lengths_A": [3.334, 3.334, 11.399], "face": "(101)", "cells_in_the_ending": 1, "outer_planes_before_relaxing": "P, Nb at 0.5 Å, Nb at 1.3 Å, P at 2.4 Å", "on_the_relaxed_bare_face": "each element's outermost atom lies at a depth of 0.0 Å for P and 0.5 Å for Nb", "note": "The lattice lengths are the unstrained crystal's, and the bare levels the strained film's.", "bare_work_function_eV": 4.51}, "fit": "4 cells of NbP(101) on 2 of TlSe(110), with [010] along [1-1-1], in 80.1 Å² and 128 atoms; the film is strained by +3.6% and −2.5% in the plane and −0.3% along its normal", "values": {"electron_barrier_eV": 0.38, "hole_barrier_eV": 0.14, "work_of_separation_J_per_m2": 1.81, "shortest_distance_across_A": 2.23, "interface_dipole_eV": 0.21}, "standard_errors": {"electron_barrier_eV": 0.2, "hole_barrier_eV": 0.2, "interface_dipole_eV": 0.2}, "definitions": {"electron_barrier_eV": "The substrate's conduction edge less the Fermi level.", "hole_barrier_eV": "The Fermi level less the substrate's valence edge.", "work_of_separation_J_per_m2": "The energy to part the interface into two relaxed slabs, with the film still strained.", "shortest_distance_across_A": "The shortest distance between an atom of the substrate and one of the film.", "interface_dipole_eV": "How far joining raises the film's levels against the substrate's, from where a common vacuum level puts them.", "standard_errors": "Rough allowances for tied endings, a field in a slab, charge in r²SCAN's bands or a semimetal's gap on the k-mesh. They aren't statistical, and leave out the method's own error."}, "search": ["the learned potential PET-MAD, with D3's dispersion, relaxed 32 placings of 2 pairs of endings, and has a work of separation of 1.95 J/m² for this one", "TlSe ends, before relaxing and in one cell of its face, in Tl, Se at 0.8 Å, Tl₂Se₂ at 2.8 Å (the cut goes through a plane of Tl₂, and leaves it partly filled, with Tl)", "NbP ends, before relaxing and in one cell of its face, in P, Nb at 0.5 Å, Nb at 1.3 Å, P at 2.4 Å"], "other_endings": ["in the same DFT with NbP ending in P, P at 0.8 Å, Nb at 1.3 Å, Nb at 2.1 Å, which ranks 1.42 J/m² behind: electron barrier 0.37 eV, hole barrier 0.15 eV, dipole +1.18 eV and work of separation 0.57 J/m², with a bare work function of 5.47 eV for NbP and P–Tl nearest across (its joined cell's furthest atom, of Tl, moved 3.54 Å; less sure, for charge in r²SCAN's own bands and a rearranged joined cell)"], "bonding": "shortest distance across 2.23 Å (P–Se, the film's atom first); contacts within 1.17 times their covalent radii and 0.7 Å of both atoms' shortest: P–Se 1.2 per nm² at 2.23 Å, Nb–Se 7.5 per nm² at 2.57–2.71 Å, Nb–Tl 6.2 per nm² at 3.00–3.24 Å", "structure": {"cell_A": [[6.688, 0.0, 0.0], [0.721, 11.971, 0.0], [0.0, 0.0, 50.4]], "symbols": "Tl Se Tl Tl Se Se Se Tl Tl Se Tl Tl Se Se Se Tl Tl Se Tl Tl Se Se Se Tl Tl Se Tl Tl Se Se Se Tl Tl Se Tl Tl Se Se Se Tl Tl Se Tl Tl Se Se Se Tl Tl Se Tl Tl Se Se Se Tl Tl Se Tl Tl Se Se Se Tl P Nb Nb P P Nb Nb P P Nb Nb P P Nb Nb P P Nb Nb P P Nb Nb P P Nb Nb P P Nb Nb P P Nb Nb P P Nb Nb P P Nb Nb P P Nb Nb P P Nb Nb P P Nb Nb P P Nb Nb P P Nb Nb P", "substrate_atoms": 64, "positions_from_the_learned_potential_A": [[2.74, 4.39, 7.61], [4.29, 1.48, 8.08], [3.2, 0.11, 10.1], [5.33, 2.88, 10.11], [4.33, 5.43, 10.14], [1.21, 3.54, 10.18], [4.26, 1.49, 12.16], [0.93, 1.5, 13.02], [2.78, 4.49, 13.02], [6.12, 4.49, 13.82], [5.2, 2.99, 15.86], [3.34, 0.0, 15.86], [2.53, 2.57, 15.86], [6.01, 0.42, 15.86], [6.12, 4.49, 17.91], [2.78, 4.49, 18.71], [0.93, 1.5, 18.71], [4.27, 1.5, 19.51], [3.34, 0.0, 21.55], [5.2, 2.99, 21.55], [4.38, 5.56, 21.55], [1.17, 3.41, 21.55], [4.27, 1.5, 23.6], [1.18, 1.32, 24.28], [2.58, 4.54, 24.6], [6.23, 4.58, 25.31], [5.71, 2.07, 26.56], [5.01, 11.4, 27.73], [2.77, 2.51, 26.99], [1.9, 11.31, 28.87], [5.79, 2.44, 29.94], [2.41, 2.09, 29.47], [6.44, 10.38, 7.61], [1.31, 7.47, 8.08], [6.9, 6.09, 10.1], [2.34, 8.87, 10.11], [1.35, 11.41, 10.14], [4.92, 9.52, 10.18], [1.28, 7.47, 12.16], [4.63, 7.48, 13.02], [6.48, 10.47, 13.02], [3.14, 10.47, 13.82], [2.21, 8.98, 15.86], [7.05, 5.99, 15.86], [6.24, 8.56, 15.86], [3.02, 6.41, 15.86], [3.14, 10.47, 17.91], [6.48, 10.47, 18.71], [4.63, 7.48, 18.71], [1.29, 7.48, 19.51], [7.05, 5.99, 21.55], [2.21, 8.98, 21.55], [1.4, 11.55, 21.55], [4.88, 9.4, 21.55], [1.29, 7.48, 23.6], [4.74, 7.12, 24.44], [6.2, 10.41, 24.23], [3.04, 10.62, 25.46], [1.84, 8.6, 26.51], [6.74, 5.5, 27.94], [5.92, 8.43, 27.04], [2.96, 6.4, 27.5], [1.06, 8.36, 29.99], [4.37, 7.96, 29.33], [1.4, 11.94, 42.79], [2.41, 3.91, 41.57], [2.3, 0.54, 40.94], [0.69, 2.43, 40.45], [1.3, 11.19, 39.55], [2.38, 2.87, 38.53], [2.98, 11.63, 37.72], [0.65, 1.49, 37.21], [1.25, 10.23, 36.4], [2.34, 1.93, 35.34], [2.94, 10.67, 34.53], [0.61, 0.55, 34.02], [2.52, 3.31, 33.23], [2.34, 1.02, 32.22], [0.86, 3.82, 31.43], [1.3, 11.61, 31.02], [2.71, 5.96, 42.79], [4.44, 9.9, 41.57], [4.33, 6.53, 40.94], [2.72, 8.41, 40.45], [2.61, 5.2, 39.55], [4.42, 8.86, 38.53], [4.29, 5.64, 37.72], [2.68, 7.48, 37.21], [2.56, 4.24, 36.4], [4.38, 7.92, 35.34], [4.25, 4.69, 34.55], [2.63, 6.52, 34.04], [4.53, 9.26, 33.19], [4.28, 6.94, 32.19], [2.88, 9.76, 31.31], [2.59, 5.54, 30.86], [4.75, 11.94, 42.79], [5.76, 3.91, 41.57], [5.64, 0.54, 40.94], [4.03, 2.43, 40.45], [4.64, 11.19, 39.55], [5.73, 2.87, 38.53], [6.32, 11.63, 37.72], [4.0, 1.49, 37.21], [4.59, 10.23, 36.4], [5.69, 1.93, 35.34], [6.28, 10.66, 34.52], [3.96, 0.54, 34.04], [5.89, 3.31, 33.25], [5.61, 1.03, 32.18], [4.25, 3.84, 31.48], [4.63, 11.59, 30.86], [6.06, 5.96, 42.79], [1.1, 9.9, 41.57], [0.99, 6.53, 40.94], [6.07, 8.41, 40.45], [5.95, 5.2, 39.55], [1.07, 8.86, 38.53], [0.94, 5.64, 37.72], [6.03, 7.48, 37.21], [5.91, 4.24, 36.4], [1.03, 7.92, 35.34], [0.9, 4.68, 34.55], [5.98, 6.53, 34.02], [1.24, 9.28, 33.2], [1.0, 6.96, 32.17], [6.24, 9.81, 31.48], [5.92, 5.63, 30.9]], "relaxed_positions_A": [[2.74, 4.39, 7.61], [4.29, 1.48, 8.08], [3.2, 0.11, 10.1], [5.33, 2.88, 10.11], [4.33, 5.43, 10.14], [1.21, 3.54, 10.18], [4.26, 1.49, 12.16], [0.93, 1.5, 13.02], [2.78, 4.49, 13.02], [6.12, 4.49, 13.82], [5.2, 2.99, 15.86], [3.34, 0.0, 15.86], [2.53, 2.57, 15.86], [6.01, 0.42, 15.86], [6.12, 4.49, 17.91], [2.78, 4.49, 18.71], [0.93, 1.5, 18.71], [4.27, 1.5, 19.51], [3.34, 0.0, 21.55], [5.2, 2.99, 21.55], [4.38, 5.56, 21.55], [1.17, 3.41, 21.55], [4.27, 1.5, 23.6], [1.15, 1.32, 24.29], [2.58, 4.54, 24.51], [6.25, 4.59, 25.17], [5.67, 2.17, 26.54], [4.97, 11.42, 27.64], [2.69, 2.58, 26.99], [1.82, 11.32, 28.88], [5.76, 2.4, 29.94], [2.4, 2.1, 29.46], [6.44, 10.38, 7.61], [1.31, 7.47, 8.08], [6.9, 6.09, 10.1], [2.34, 8.87, 10.11], [1.35, 11.41, 10.14], [4.92, 9.52, 10.18], [1.28, 7.47, 12.16], [4.63, 7.48, 13.02], [6.48, 10.47, 13.02], [3.14, 10.47, 13.82], [2.21, 8.98, 15.86], [7.05, 5.99, 15.86], [6.24, 8.56, 15.86], [3.02, 6.41, 15.86], [3.14, 10.47, 17.91], [6.48, 10.47, 18.71], [4.63, 7.48, 18.71], [1.29, 7.48, 19.51], [7.05, 5.99, 21.55], [2.21, 8.98, 21.55], [1.4, 11.55, 21.55], [4.88, 9.4, 21.55], [1.29, 7.48, 23.6], [4.73, 7.12, 24.45], [6.23, 10.4, 24.24], [3.06, 10.59, 25.34], [1.86, 8.68, 26.56], [7.03, 5.34, 27.87], [5.96, 8.39, 27.01], [3.12, 6.49, 27.42], [1.08, 8.32, 30.02], [4.46, 7.94, 29.36], [1.39, 11.93, 42.83], [2.4, 3.9, 41.62], [2.29, 0.53, 40.98], [0.68, 2.42, 40.49], [1.28, 11.17, 39.59], [2.37, 2.86, 38.58], [2.96, 11.61, 37.76], [0.64, 1.48, 37.25], [1.24, 10.22, 36.45], [2.32, 1.93, 35.37], [2.93, 10.67, 34.58], [0.6, 0.54, 34.06], [2.51, 3.3, 33.24], [2.32, 1.0, 32.25], [0.83, 3.83, 31.43], [1.31, 11.63, 31.03], [2.7, 5.95, 42.83], [4.43, 9.89, 41.62], [4.32, 6.52, 40.98], [2.71, 8.4, 40.49], [2.59, 5.19, 39.59], [4.4, 8.85, 38.58], [4.27, 5.63, 37.76], [2.67, 7.46, 37.25], [2.55, 4.23, 36.45], [4.34, 7.92, 35.38], [4.23, 4.68, 34.58], [2.62, 6.51, 34.08], [4.54, 9.27, 33.2], [4.28, 6.94, 32.26], [2.86, 9.76, 31.35], [2.58, 5.53, 30.93], [4.73, 11.93, 42.83], [5.74, 3.9, 41.62], [5.63, 0.53, 40.98], [4.02, 2.42, 40.49], [4.63, 11.17, 39.59], [5.71, 2.86, 38.58], [6.31, 11.61, 37.76], [3.98, 1.48, 37.25], [4.58, 10.22, 36.45], [5.66, 1.92, 35.39], [6.27, 10.66, 34.58], [3.96, 0.53, 34.07], [5.88, 3.31, 33.27], [5.59, 1.03, 32.21], [4.24, 3.84, 31.48], [4.62, 11.58, 30.88], [6.04, 5.95, 42.83], [1.09, 9.89, 41.62], [0.97, 6.52, 40.98], [6.05, 8.4, 40.49], [5.94, 5.19, 39.59], [1.06, 8.85, 38.58], [0.93, 5.63, 37.76], [6.01, 7.46, 37.25], [5.89, 4.23, 36.45], [1.01, 7.91, 35.39], [0.89, 4.68, 34.59], [5.97, 6.52, 34.08], [1.23, 9.29, 33.25], [0.96, 6.98, 32.22], [6.25, 9.82, 31.47], [5.89, 5.69, 30.91]], "largest_force_eV_per_A": 0.05}, "notes_on_the_results": {"warnings": ["TlSe's bare levels, and so the dipole, are those of its partly filled plane, and may be far from a real surface's. So may the line-up, where the crystals hardly bond.", "The Fermi level has reached r²SCAN's own valence band, whose carriers hold it back, so the barriers are less sure. The edges are read just behind the relaxed atoms.", "The joined cell has rearranged, moving an atom of Se in TlSe by 3.1 Å, and another search could end elsewhere."]}, "run_times": ["structure search with the learned potential PET-MAD and D3 (128 atoms): 310 s on 16 vCPUs (AMD EPYC).", "r²SCAN+rVV10 potentials and edges of a bulk crystal in our DFT code (8 atoms): 18 s on 16 vCPUs (Intel Xeon).", "HSE06 band edges of a bulk crystal in our DFT code (8 atoms): 10 s on 16 vCPUs (AMD EPYC).", "r²SCAN+rVV10 relaxation of a slab in our DFT code, 5 runs (64 to 128 atoms): 80 to 425 s each on 16 vCPUs (AMD EPYC).", "r²SCAN+rVV10 single point of a slab in our DFT code, 2 runs (128 atoms): 203 to 257 s each on 60 vCPUs (Intel Xeon).", "r²SCAN+rVV10 single point of a slab in our DFT code, 3 runs (64 atoms): 53 to 127 s each on 16 vCPUs (AMD EPYC)."]}